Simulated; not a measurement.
{"formula": "Cu2F5", "space_group": "P-1", "property": "Bader charges", "method": {"name": "r²SCAN, with Bader's analysis of the density", "program": "our DFT code", "known_error": "In our tests on over 100 crystals, our DFT code's and VASP's mean charges of an element differed by 0.01 e in the median, and by about 0.3 e at most, in perchlorates, where our DFT code's match a calculation with all the electrons."}, "notes": ["Sites are numbered by element in the order of the structure's list, and are given only where an element's atoms differ by 0.05 e or more.", "A Bader charge is not an oxidation state: in a salt it's usually smaller, and in an alloy it also counts how the atoms share the space.", "Our own script averages the atoms' charges, and gives any maximum of the density on a bond between two like atoms of a non-metal or metalloid to those atoms.", "The remaining notes are on the crystal's structure and ground state.", "r²SCAN can choose the wrong magnetic order, or give one to a crystal that really has none."], "caution": "The crystal's structure or ground state is in some doubt; see the notes after the results.", "structure": {"cell": {"a": 5.121, "b": 6.969, "c": 9.846, "alpha": 88.65, "beta": 89.16, "gamma": 69.22}, "sites": [["Cu", "1a", 0, 0, 0], ["Cu", "1b", 0, 0, 0.5], ["Cu", "1e", 0.5, 0.5, 0], ["Cu", "1h", 0.5, 0.5, 0.5], ["Cu", "2i", 0.1146, 0.3217, 0.2578], ["Cu", "2i", 0.3682, 0.1756, 0.7482], ["F", "2i", 0.0659, 0.1184, 0.6487], ["F", "2i", -0.0254, 0.1643, 0.1487], ["F", "2i", 0.0976, 0.743, 0.5927], ["F", "2i", 0.2041, 0.4521, 0.7965], ["F", "2i", 0.2669, 0.0904, 0.9149], ["F", "2i", 0.2505, 0.477, 0.3697], ["F", "2i", 0.2994, 0.7621, 0.0795], ["F", "2i", 0.3138, 0.3759, 0.1088], ["F", "2i", 0.4962, 0.2596, 0.5857], ["F", "2i", 0.4137, 0.0886, 0.3058]], "relaxed_in": "r²SCAN", "starting_structure": "a guess, made by putting other elements into another crystal's structure, and relaxing or resizing it with learned potentials"}, "values": {"mean_charges_e": {"Cu": 1.61, "F": -0.65}, "charges_of_unlike_sites_e": {"Cu1": 1.75, "Cu2": 1.49, "Cu3": 1.48, "Cu4": 1.51, "Cu5": 1.75, "Cu6": 1.58}, "mean_basin_volumes_Å3": {"Cu": 8.4, "F": 13.0}}, "ground_state": {"method": "r²SCAN", "program": "our DFT code", "energy_above_hull_meV_per_atom": 17, "magnetic_order": "antiferromagnetic"}, "notes_on_the_results": {"notes": ["The remaining notes are on the crystal's structure and ground state.", "The crystal's relaxation moved far from the starting structure.", "Started from a learned potential's guess instead, DFT relaxes the crystal into another form, with space group P-1 and 12.11 Å³ per atom, which is 14 meV per atom lower, and which the energy above the hull doesn't count.", "Without a U, the gap in r²SCAN of a compound with moments on an open d shell can be several times too narrow."]}, "run_times": {"this_property": ["Our DFT code, r²SCAN single point with Bader charges (56 atoms, 60 k-points, spin-polarised): 4.6 min on 16 vCPUs (AMD EPYC)."]}}